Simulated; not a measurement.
{"material": "C2/m SrBi₂O₄(100) on R-3m RbTmO₂(10-14)", "family": "junctions of semiconductors and insulators", "design": {"substrate": "RbTmO2", "film": "SrBi2O4", "fit": 1}, "method": "One abrupt interface between two stoichiometric slabs in vacuum, at 0 K, with the film strained to the substrate. Each crystal was relaxed beforehand in r²SCAN+rVV10 in VASP. The learned potential PET-MAD ranked its faces and endings, and with D3 chose the arrangement, and but for a ferromagnet set the film's thinning and inner displacements and each slab's far face, which DFT holds as they are. r²SCAN+rVV10 in our DFT code (PAW, 480 eV, dipole correction) relaxed up to 6 Å on each side of the interface, and the same atoms of each slab alone, for up to three pairs of endings. The values are those of the pair with the highest work of separation less what its two cuts cost in the potential. Band edges are those of the unstrained bulk crystals in HSE06, plus any spin–orbit shift from r²SCAN in VASP, lined up by the atoms' potentials in each slab's middle, and followed to the interface along any field there.", "check_against_measurements": {"summary": "The valence offsets were compared with published measurements on 103 pairs, whatever face was measured, and the conduction offsets on 40, many of them derived from measured gaps. They were 0.91 and 0.93 eV off (root mean square). Half of the valence offsets were within 0.38 eV, but 19 missed by over 1 eV, and the worst by 3.9 eV. Sorted afterwards, those with a face that is said to be made neutral by a partly filled plane, or with a warning of a field, did no better than predicting no change, and those with a gap of over 6 eV were about 1.2 eV off. The work and the dipole are unchecked. About a fifth of the library was added after this comparison: most of its magnets, ordered alloys and semimetals, every crystal of over 24 atoms, and those with Pr, Nd or a noble gas.", "properties": {"valence offset": {"bar": "missed, with a mean error in a change of 0.92 eV, against a bar of 0.35 and 1.76 for predicting no change", "least_change_taken_as_resolved": "0.95 eV"}, "conduction offset": {"bar": "missed, with a mean error in a change of 0.70 eV, against a bar of 0.35 and 1.42 for predicting no change", "least_change_taken_as_resolved": "0.95 eV"}}}, "known_limit": "Where our DFT code holds a lanthanide's 4f shell in the core, it uses pslibrary's PAW files with an added f projector. That projector was set by agreement with VASP, so a repeat in VASP isn't wholly independent. Our DFT code often warns that a k-mesh, which is shifted off Γ, lacks the crystal's symmetry. For 107 bulk crystals with that warning, the HSE06 gaps were within 0.1 eV of VASP's. Its effect on the slabs is untested.", "warnings": ["The 4f electrons of Tm are held in the core, as for a trivalent atom.", "Nothing tests whether the two crystals would react, or whether this interface could be grown. Other faces, endings or oxygen contents can give very different values."], "substrate": {"formula": "RbTmO2", "space_group": "R-3m", "lattice_lengths_A": [3.403, 3.403, 19.381], "face": "(10-14)", "cells_in_the_ending": 1, "outer_planes_before_relaxing": "RbTmO, O at 0.5 Å, RbTmO at 2.7 Å", "hse06_gap_eV": 5.12, "spin_orbit_coupling_included": true, "bare_ionisation_energy_eV": 4.71, "bare_electron_affinity_eV": -0.4}, "film": {"formula": "SrBi2O4", "space_group": "C2/m", "lattice_lengths_A": [19.207, 4.337, 6.036], "face": "(100)", "cells_in_the_ending": 1, "outer_planes_before_relaxing": "BiO₂, Bi at 0.4 Å, O at 1.9 Å, O at 2.5 Å", "hse06_gap_eV": 3.53, "spin_orbit_coupling_included": true, "bare_ionisation_energy_eV": 5.38, "bare_electron_affinity_eV": 1.85}, "fit": "3 cells of SrBi₂O₄(100) on 3 of RbTmO₂(10-14), with [011] along [20-2-1], in 77.2 Å² and 180 atoms; the film is strained by +1.9% and −3.5% in the plane and +0.9% along its normal", "values": {"valence_offset_eV": -0.05, "conduction_offset_eV": -1.63, "work_of_separation_J_per_m2": 0.48, "shortest_distance_across_A": 2.56, "interface_dipole_eV": 0.62, "alignment": "between types I and II, as the two valence edges are nearly level"}, "standard_errors": {}, "definitions": {"valence_offset_eV": "The film's valence edge less the substrate's.", "conduction_offset_eV": "The film's conduction edge less the substrate's.", "work_of_separation_J_per_m2": "The energy to part the interface into two relaxed slabs, with the film still strained.", "shortest_distance_across_A": "The shortest distance between an atom of the substrate and one of the film.", "interface_dipole_eV": "How far joining raises the film's levels against the substrate's, from where a common vacuum level puts them."}, "search": ["the learned potential PET-MAD, with D3's dispersion, relaxed 32 placings, and has a work of separation of 0.51 J/m² for this one", "RbTmO₂ ends, before relaxing and in one cell of its face, in RbTmO, O at 0.5 Å, RbTmO at 2.7 Å", "SrBi₂O₄ ends, before relaxing and in one cell of its face, in BiO₂, Bi at 0.4 Å, O at 1.9 Å, O at 2.5 Å", "the potential has no spin, and was given Y in place of Tm"], "other_endings": [], "bonding": "shortest distance across 2.56 Å (O–Tm, the film's atom first); contacts within 1.17 times their covalent radii and 0.7 Å of both atoms' shortest: O–Tm 2.6 per nm² at 2.56 Å, O–Rb 2.6 per nm² at 3.05–3.33 Å, Bi–Rb 6.5 per nm² at 3.40–3.95 Å, Bi–Tm 1.3 per nm² at 3.49 Å", "structure": {"cell_A": [[0.0, 7.562, 0.0], [-10.21, 0.0, 0.0], [0.0, 0.0, 51.2]], "symbols": "O Rb Tm O O Rb Tm O O Rb Tm O O Rb Tm O O Rb Tm O O Rb Tm O O Rb Tm O O Rb Tm O O Rb Tm O O Rb Tm O O Rb Tm O O Rb Tm O O Rb Tm O O Rb Tm O O Rb Tm O O Rb Tm O O Rb Tm O O Rb Tm O O Rb Tm O O Rb Tm O O Rb Tm O O Rb Tm O O Rb Tm O O Rb Tm O Bi O O Bi O O Sr Sr O O Bi O O Bi Bi O O Bi O O Sr Sr O O Bi O O Bi Bi O O Bi O O Sr Sr O O Bi O O Bi Bi O O Bi O O Sr Sr O O Bi O O Bi Bi O O Bi O O Sr Sr O O Bi O O Bi Bi O O Bi O O Sr Sr O O Bi O O Bi", "substrate_atoms": 96, "positions_from_the_learned_potential_A": [[-6.81, 6.62, 7.11], [-5.1, 4.29, 6.8], [-5.11, 0.46, 7.39], [-3.4, 2.03, 7.49], [-5.11, 0.63, 9.57], [-6.8, 5.85, 9.78], [-6.81, 2.18, 9.78], [-5.11, 3.64, 10.07], [-6.81, 2.21, 12.13], [-5.1, 7.46, 12.39], [-5.1, 3.68, 12.39], [-3.4, 5.15, 12.64], [-5.1, 3.75, 14.65], [-6.81, 1.43, 14.91], [-6.81, 5.22, 14.91], [-5.1, 6.69, 15.16], [-6.81, 5.28, 17.17], [-5.1, 2.97, 17.42], [-5.1, 6.75, 17.42], [-3.4, 0.66, 17.68], [-5.1, 6.81, 19.69], [-6.81, 4.5, 19.94], [-6.81, 0.72, 19.94], [-5.1, 2.19, 20.2], [-6.81, 0.77, 22.26], [-5.12, 6.1, 22.56], [-5.12, 2.24, 22.54], [-3.4, 3.78, 22.74], [-5.1, 2.37, 24.81], [-6.76, 0.16, 25.39], [-6.81, 3.89, 25.05], [-5.11, 5.31, 25.21], [-3.41, 6.62, 7.11], [-1.69, 4.29, 6.8], [-1.7, 0.46, 7.39], [-0.0, 2.03, 7.49], [-1.7, 0.63, 9.57], [-3.4, 5.85, 9.78], [-3.4, 2.18, 9.78], [-1.7, 3.64, 10.07], [-3.4, 2.21, 12.13], [-1.7, 7.46, 12.39], [-1.7, 3.68, 12.39], [-0.0, 5.15, 12.64], [-1.7, 3.75, 14.65], [-3.4, 1.43, 14.91], [-3.4, 5.22, 14.91], [-1.7, 6.69, 15.16], [-3.4, 5.28, 17.17], [-1.7, 2.97, 17.42], [-1.7, 6.75, 17.42], [-0.0, 0.66, 17.68], [-1.7, 6.81, 19.69], [-3.4, 4.5, 19.94], [-3.4, 0.72, 19.94], [-1.7, 2.19, 20.2], [-3.4, 0.76, 22.26], [-1.68, 6.09, 22.57], [-1.69, 2.23, 22.55], [-0.0, 3.75, 22.8], [-1.72, 2.35, 24.82], [-3.44, 0.08, 25.33], [-3.4, 3.93, 24.93], [-1.69, 5.29, 25.25], [-0.0, 6.62, 7.11], [-8.5, 4.29, 6.8], [-8.51, 0.46, 7.39], [-6.81, 2.03, 7.49], [-8.51, 0.63, 9.57], [-10.21, 5.85, 9.78], [-0.0, 2.18, 9.78], [-8.51, 3.64, 10.07], [-10.21, 2.21, 12.13], [-8.51, 7.46, 12.39], [-8.51, 3.68, 12.39], [-6.81, 5.15, 12.64], [-8.51, 3.75, 14.65], [-10.21, 1.43, 14.91], [-10.21, 5.22, 14.91], [-8.51, 6.69, 15.16], [-10.21, 5.28, 17.17], [-8.51, 2.97, 17.42], [-8.51, 6.75, 17.42], [-6.81, 0.66, 17.68], [-8.51, 6.81, 19.69], [-10.21, 4.5, 19.94], [-10.21, 0.72, 19.94], [-8.51, 2.19, 20.2], [-0.0, 0.76, 22.26], [-8.5, 6.07, 22.57], [-8.51, 2.25, 22.55], [-6.81, 3.76, 22.77], [-8.5, 2.33, 24.82], [-10.19, 0.07, 25.22], [-10.21, 3.85, 25.09], [-8.52, 5.32, 25.21], [-7.68, 6.78, 44.4], [-5.59, 6.06, 44.07], [-6.43, 0.94, 44.1], [-4.31, 0.26, 43.96], [-8.1, 6.19, 42.5], [-7.8, 2.75, 41.94], [-5.76, 5.81, 41.34], [-9.06, 4.65, 40.77], [-7.02, 0.15, 40.16], [-6.74, 4.27, 39.6], [-7.11, 0.08, 38.15], [-5.0, 6.97, 37.95], [-9.25, 4.38, 38.0], [-0.35, 6.2, 37.68], [-5.59, 6.11, 34.77], [-6.89, 0.36, 34.45], [-4.34, 0.29, 34.5], [-9.03, 4.66, 34.31], [-9.4, 0.47, 32.85], [-9.13, 4.59, 32.3], [-7.11, 0.07, 31.69], [-6.99, 3.99, 31.17], [-4.97, 7.05, 30.59], [-7.99, 5.95, 29.92], [-8.41, 2.02, 28.22], [-6.3, 1.26, 28.17], [-7.13, 3.71, 27.67], [-8.44, 5.62, 27.9], [-0.88, 1.74, 44.4], [-8.99, 1.02, 44.07], [-9.84, 3.46, 44.1], [-7.71, 2.78, 43.96], [-1.29, 1.15, 42.5], [-0.99, 5.27, 41.94], [-9.17, 0.76, 41.34], [-2.25, 7.18, 40.77], [-0.21, 2.67, 40.16], [-10.15, 6.79, 39.6], [-0.31, 2.6, 38.15], [-8.4, 1.93, 37.95], [-2.44, 6.9, 38.0], [-3.75, 1.16, 37.68], [-8.99, 1.07, 34.77], [-0.09, 2.88, 34.45], [-7.74, 2.81, 34.5], [-2.22, 7.18, 34.31], [-2.59, 3.0, 32.85], [-2.32, 7.07, 32.29], [-0.25, 2.6, 31.7], [-0.16, 6.43, 31.14], [-8.36, 2.19, 30.23], [-1.26, 1.02, 30.11], [-1.64, 4.52, 28.4], [-9.75, 3.84, 27.72], [-0.33, 6.26, 28.41], [-1.65, 0.51, 28.22], [-4.28, 4.26, 44.4], [-2.18, 3.54, 44.07], [-3.03, 5.98, 44.1], [-0.91, 5.31, 43.96], [-4.7, 3.67, 42.5], [-4.4, 0.23, 41.94], [-2.36, 3.28, 41.34], [-5.66, 2.13, 40.77], [-3.61, 5.19, 40.16], [-3.34, 1.75, 39.6], [-3.71, 5.12, 38.15], [-1.59, 4.45, 37.95], [-5.85, 1.86, 38.0], [-7.15, 3.68, 37.68], [-2.18, 3.59, 34.77], [-3.49, 5.4, 34.45], [-0.94, 5.33, 34.5], [-5.63, 2.14, 34.31], [-6.0, 5.52, 32.85], [-5.76, 2.05, 32.29], [-3.66, 5.1, 31.69], [-3.6, 1.44, 31.2], [-1.47, 4.44, 30.42], [-4.79, 3.63, 29.93], [-5.05, 6.93, 28.59], [-2.91, 6.33, 28.46], [-3.76, 1.16, 28.47], [-4.97, 2.97, 28.01]], "relaxed_positions_A": [[-6.81, 6.62, 7.11], [-5.1, 4.29, 6.8], [-5.11, 0.46, 7.39], [-3.4, 2.03, 7.49], [-5.11, 0.63, 9.57], [-6.8, 5.85, 9.78], [-6.81, 2.18, 9.78], [-5.11, 3.64, 10.07], [-6.81, 2.21, 12.13], [-5.1, 7.46, 12.39], [-5.1, 3.68, 12.39], [-3.4, 5.15, 12.64], [-5.1, 3.75, 14.65], [-6.81, 1.43, 14.91], [-6.81, 5.22, 14.91], [-5.1, 6.69, 15.16], [-6.81, 5.28, 17.17], [-5.1, 2.97, 17.42], [-5.1, 6.75, 17.42], [-3.4, 0.66, 17.68], [-5.1, 6.81, 19.69], [-6.81, 4.5, 19.94], [-6.81, 0.72, 19.94], [-5.1, 2.19, 20.2], [-6.8, 0.79, 22.21], [-5.12, 6.08, 22.47], [-5.12, 2.23, 22.45], [-3.4, 3.74, 22.68], [-5.1, 2.35, 24.7], [-6.77, 0.13, 25.17], [-6.81, 3.85, 24.89], [-5.1, 5.21, 25.12], [-3.41, 6.62, 7.11], [-1.69, 4.29, 6.8], [-1.7, 0.46, 7.39], [-0.0, 2.03, 7.49], [-1.7, 0.63, 9.57], [-3.4, 5.85, 9.78], [-3.4, 2.18, 9.78], [-1.7, 3.64, 10.07], [-3.4, 2.21, 12.13], [-1.7, 7.46, 12.39], [-1.7, 3.68, 12.39], [0.0, 5.15, 12.64], [-1.7, 3.75, 14.65], [-3.4, 1.43, 14.91], [-3.4, 5.22, 14.91], [-1.7, 6.69, 15.16], [-3.4, 5.28, 17.17], [-1.7, 2.97, 17.42], [-1.7, 6.75, 17.42], [0.0, 0.66, 17.68], [-1.7, 6.81, 19.69], [-3.4, 4.5, 19.94], [-3.4, 0.72, 19.94], [-1.7, 2.19, 20.2], [-3.41, 0.78, 22.21], [-1.69, 6.07, 22.48], [-1.69, 2.22, 22.46], [-0.0, 3.71, 22.73], [-1.72, 2.33, 24.71], [-3.44, 0.06, 25.14], [-3.4, 3.86, 24.8], [-1.69, 5.19, 25.2], [-0.0, 6.62, 7.11], [-8.5, 4.29, 6.8], [-8.51, 0.46, 7.39], [-6.81, 2.03, 7.49], [-8.51, 0.63, 9.57], [-10.21, 5.85, 9.78], [-0.0, 2.18, 9.78], [-8.51, 3.64, 10.07], [-10.21, 2.21, 12.13], [-8.51, 7.46, 12.39], [-8.51, 3.68, 12.39], [-6.81, 5.15, 12.64], [-8.51, 3.75, 14.65], [-10.21, 1.43, 14.91], [-10.21, 5.22, 14.91], [-8.51, 6.69, 15.16], [-10.21, 5.28, 17.17], [-8.51, 2.97, 17.42], [-8.51, 6.75, 17.42], [-6.81, 0.66, 17.68], [-8.51, 6.81, 19.69], [-10.21, 4.5, 19.94], [-10.21, 0.72, 19.94], [-8.51, 2.19, 20.2], [-0.0, 0.78, 22.21], [-8.5, 6.06, 22.46], [-8.51, 2.24, 22.47], [-6.81, 3.72, 22.71], [-8.5, 2.32, 24.71], [-10.19, 0.05, 25.03], [-10.21, 3.8, 24.94], [-8.52, 5.24, 25.08], [-7.68, 6.75, 44.18], [-5.59, 6.04, 43.85], [-6.43, 0.91, 43.88], [-4.31, 0.24, 43.74], [-8.1, 6.16, 42.28], [-7.8, 2.72, 41.72], [-5.76, 5.78, 41.12], [-9.06, 4.63, 40.55], [-7.02, 0.12, 39.94], [-6.74, 4.24, 39.38], [-7.11, 0.06, 37.93], [-5.0, 6.95, 37.72], [-9.25, 4.35, 37.78], [-0.34, 6.17, 37.46], [-5.59, 6.08, 34.55], [-6.89, 0.33, 34.23], [-4.34, 0.26, 34.28], [-9.03, 4.63, 34.08], [-9.4, 0.45, 32.63], [-9.13, 4.57, 32.09], [-7.12, 0.05, 31.44], [-6.98, 3.98, 30.92], [-4.97, 7.02, 30.39], [-7.98, 5.93, 29.69], [-8.41, 1.98, 27.99], [-6.31, 1.23, 27.98], [-7.13, 3.67, 27.43], [-8.46, 5.58, 27.65], [-0.88, 1.71, 44.18], [-8.99, 0.99, 43.85], [-9.84, 3.43, 43.88], [-7.71, 2.76, 43.74], [-1.29, 1.12, 42.28], [-0.99, 5.25, 41.72], [-9.17, 0.74, 41.12], [-2.25, 7.15, 40.55], [-0.21, 2.64, 39.94], [-10.15, 6.76, 39.38], [-0.31, 2.58, 37.93], [-8.4, 1.91, 37.72], [-2.44, 6.87, 37.78], [-3.75, 1.13, 37.46], [-8.99, 1.04, 34.55], [-0.09, 2.86, 34.23], [-7.74, 2.78, 34.28], [-2.22, 7.15, 34.08], [-2.59, 2.97, 32.63], [-2.31, 7.05, 32.08], [-0.25, 2.57, 31.46], [-0.16, 6.39, 30.88], [-8.36, 2.16, 30.02], [-1.26, 1.0, 29.89], [-1.65, 4.49, 28.16], [-9.76, 3.8, 27.46], [-0.33, 6.22, 28.21], [-1.67, 0.47, 28.0], [-4.28, 4.23, 44.18], [-2.18, 3.52, 43.85], [-3.03, 5.95, 43.88], [-0.91, 5.28, 43.74], [-4.69, 3.64, 42.28], [-4.4, 0.2, 41.72], [-2.36, 3.26, 41.12], [-5.66, 2.11, 40.55], [-3.61, 5.16, 39.94], [-3.34, 1.72, 39.38], [-3.71, 5.1, 37.93], [-1.59, 4.43, 37.72], [-5.85, 1.83, 37.78], [-7.15, 3.65, 37.46], [-2.18, 3.56, 34.55], [-3.49, 5.38, 34.23], [-0.94, 5.3, 34.28], [-5.63, 2.11, 34.08], [-5.99, 5.49, 32.63], [-5.76, 2.03, 32.08], [-3.65, 5.08, 31.44], [-3.6, 1.43, 30.95], [-1.47, 4.4, 30.2], [-4.79, 3.62, 29.7], [-5.06, 6.89, 28.39], [-2.91, 6.3, 28.33], [-3.77, 1.13, 28.27], [-4.98, 2.94, 27.77]], "largest_force_eV_per_A": 0.063}, "run_times": ["structure search with the learned potential PET-MAD and D3 (180 atoms): 385 s on 16 vCPUs (AMD EPYC).", "r²SCAN+rVV10 potentials and edges of a bulk crystal in our DFT code, 2 runs (4 to 14 atoms): 5 to 9 s each on 16 vCPUs (AMD EPYC).", "HSE06 band edges of a bulk crystal in our DFT code (4 atoms): 40 s on 16 vCPUs (AMD EPYC).", "HSE06 band edges of a bulk crystal in our DFT code (14 atoms): 13 s on 16 vCPUs (AMD EPYC).", "r²SCAN+rVV10 relaxation of a slab in our DFT code, 3 runs (84 to 180 atoms): 42 to 639 s each on 16 vCPUs (AMD EPYC).", "r²SCAN+rVV10 single point of a slab in our DFT code, 3 runs (84 to 180 atoms): 25 to 191 s each on 16 vCPUs (AMD EPYC)."]}